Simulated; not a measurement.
{"material": "R-3m Ca₂Pt₃O₈(0001) on R-3 MgPSe₃(0001)", "family": "junctions of semiconductors and insulators", "design": {"substrate": "MgPSe3", "film": "Ca2Pt3O8", "fit": 1}, "method": "One abrupt interface between two stoichiometric slabs in vacuum, at 0 K, with the film strained to the substrate. Indices are on the axes of each space group's standard setting. Each crystal was relaxed beforehand in r²SCAN+rVV10 in VASP. The learned potential PET-MAD ranked its faces and endings, and with D3 chose the arrangement, and but for magnetic metals and some other magnets set the film's thinning and inner displacements and each slab's far face, which DFT holds as they are. r²SCAN+rVV10 in our DFT code (PAW, 480 eV, dipole correction) relaxed up to 6 Å on each side of the interface, and the same atoms of each slab alone, for up to three pairs of endings. The values are those of the pair with the highest work of separation less the cost of its two cuts, which is the potential's less what the bare slabs gain in DFT. Band edges are those of the unstrained bulk crystals in HSE06, plus any spin–orbit shift from r²SCAN in VASP, lined up by the atoms' potentials in each slab's middle, and followed to the interface along any field there.", "check_against_measurements": {"summary": "The valence offsets were compared with published measurements on 103 pairs, whatever face was measured, and the conduction offsets on 40, many of them derived from measured gaps. They were 0.91 and 0.93 eV off (root mean square). Half of the valence offsets were within 0.38 eV, but 19 missed by over 1 eV, and the worst by 3.9 eV. Sorted afterwards, those with a face that is said to be made neutral by a partly filled plane, or with a warning of a field, did no better than predicting no change, and those with a gap of over 6 eV were about 1.2 eV off. The work and the dipole are unchecked. About a fifth of the library was added after this comparison: most of its magnets, ordered alloys and semimetals, every crystal of over 24 atoms, and those with Pr, Nd or a noble gas.", "properties": {"valence offset": {"bar": "missed, with a mean error in a change of 0.92 eV, against a bar of 0.35 and 1.76 for predicting no change", "least_change_taken_as_resolved": "0.95 eV"}, "conduction offset": {"bar": "missed, with a mean error in a change of 0.70 eV, against a bar of 0.35 and 1.42 for predicting no change", "least_change_taken_as_resolved": "0.95 eV"}}}, "known_limit": "Our DFT code often warns that a k-mesh, which is shifted off Γ, lacks the crystal's symmetry. For 107 bulk crystals with that warning, the HSE06 gaps were within 0.1 eV of VASP's. Its effect on the slabs is untested.", "warnings": ["Nothing tests how far the two crystals would react in time, or whether this interface could be grown. Other faces, endings or oxygen contents can give very different values."], "caution": "Some of these results are doubtful; see the notes after them.", "substrate": {"formula": "MgPSe3", "space_group": "R-3", "lattice_lengths_A": [6.392, 6.392, 20.19], "face": "(0001)", "cells_in_the_ending": 1, "outer_planes_before_relaxing": "Se₃, P at 0.6 Å, Mg₂ at 1.7 Å, P at 2.8 Å", "on_the_relaxed_bare_face": "each element's outermost atom lies at a depth of 0.0 Å for Se, 0.6 Å for P and 1.7 Å for Mg", "hse06_gap_eV": 3.0, "r2scan_rvv10_gap_without_spin_orbit_coupling_eV": 2.45, "spin_orbit_coupling_included": true, "bare_ionisation_energy_eV": 6.59, "bare_electron_affinity_eV": 3.59}, "film": {"formula": "Ca2Pt3O8", "space_group": "R-3m", "lattice_lengths_A": [6.228, 6.228, 15.309], "face": "(0001)", "cells_in_the_ending": 1, "outer_planes_before_relaxing": "Ca, O₄ at 1.2 Å, Pt₃ at 2.2 Å", "on_the_relaxed_bare_face": "each element's outermost atom lies at a depth of 0.0 Å for O, 0.0 Å for Ca and 1.0 Å for Pt", "note": "The lattice lengths are the unstrained crystal's, and the bare levels the strained film's.", "hse06_gap_eV": 2.96, "r2scan_rvv10_gap_without_spin_orbit_coupling_eV": 1.42, "spin_orbit_coupling_included": true, "bare_ionisation_energy_eV": 6.76, "bare_electron_affinity_eV": 3.8}, "fit": "1 cell of Ca₂Pt₃O₈(0001) on 1 of MgPSe₃(0001), with [11-20] along [1-210], in 35.4 Å² and 95 atoms; the film is strained by +2.6% and +2.6% in the plane and −2.8% along its normal", "values": {"valence_offset_eV": 1.26, "conduction_offset_eV": 1.22, "work_of_separation_J_per_m2": 0.42, "shortest_distance_across_A": 3.2, "interface_dipole_eV": 1.43, "alignment": "staggered (type II), with the lower conduction edge in MgPSe₃ and the higher valence edge in Ca₂Pt₃O₈"}, "standard_errors": {}, "definitions": {"valence_offset_eV": "The film's valence edge less the substrate's.", "conduction_offset_eV": "The film's conduction edge less the substrate's.", "work_of_separation_J_per_m2": "The energy to part the interface into two relaxed slabs, with the film still strained.", "shortest_distance_across_A": "The shortest distance between an atom of the substrate and one of the film.", "interface_dipole_eV": "How far joining raises the film's levels against the substrate's, from where a common vacuum level puts them."}, "search": ["the learned potential PET-MAD, with D3's dispersion, relaxed 32 placings, and has a work of separation of 0.49 J/m² for this one", "MgPSe₃ ends, before relaxing and in one cell of its face, in Se₃, P at 0.6 Å, Mg₂ at 1.7 Å, P at 2.8 Å", "Ca₂Pt₃O₈ ends, before relaxing and in one cell of its face, in Ca, O₄ at 1.2 Å, Pt₃ at 2.2 Å"], "other_endings": [], "bonding": "shortest distance across 3.20 Å (O–Se, the film's atom first); contacts within 1.17 times their covalent radii and 0.7 Å of both atoms' shortest: Ca–Se 8.5 per nm² at 3.26 Å", "structure": {"cell_A": [[6.392, 0.0, 0.0], [-3.196, 5.535, 0.0], [0.0, 0.0, 56.0]], "symbols": "Se Se Se P Mg Mg P Se Se Se Se Se Se P Mg Mg P Se Se Se Se Se Se P Mg Mg P Se Se Se Ca O O O O Pt Pt Pt O O O O Ca Ca O O O O Pt Pt Pt O O O O Ca Ca O O O O Pt Pt Pt O O O O Ca Ca O O O O Pt Pt Pt O O O O Ca Ca O O O O Pt Pt Pt O O O O Ca", "substrate_atoms": 30, "positions_from_the_learned_potential_A": [[4.24, 3.67, 7.04], [4.25, 0.02, 7.04], [1.08, 1.84, 7.04], [3.19, 1.84, 7.64], [-0.0, 3.69, 8.75], [6.39, 0.0, 8.76], [3.2, 1.85, 9.86], [2.15, 0.02, 10.46], [2.13, 3.67, 10.46], [5.3, 1.86, 10.46], [1.04, 1.84, 13.75], [-2.12, 3.72, 13.75], [1.09, 5.51, 13.75], [0.0, 0.0, 14.35], [3.2, 1.85, 15.44], [0.0, 3.69, 15.49], [3.2, 5.54, 16.57], [2.16, 3.7, 17.17], [5.32, 1.82, 17.17], [2.11, 0.02, 17.17], [1.04, 5.52, 20.47], [1.06, 1.87, 20.47], [-2.12, 3.67, 20.47], [-0.01, 3.69, 21.07], [3.19, 5.53, 22.11], [3.19, 1.84, 22.17], [-0.0, 3.68, 23.29], [-1.02, 1.83, 23.89], [-1.11, 5.49, 23.89], [2.1, 3.74, 23.89], [-0.02, 3.68, 48.76], [-0.02, 1.54, 48.96], [1.83, 4.74, 48.95], [-1.87, 4.74, 48.96], [3.18, 1.83, 48.84], [1.56, 0.89, 47.91], [4.8, 0.89, 47.91], [3.18, 3.7, 47.91], [3.18, 5.52, 46.94], [3.18, 0.11, 46.89], [4.67, 2.69, 46.89], [1.69, 2.69, 46.88], [-0.01, 3.67, 45.57], [3.18, 1.82, 45.1], [-0.01, 5.29, 43.93], [-1.41, 2.84, 43.93], [1.39, 2.86, 43.93], [3.19, 5.51, 43.8], [1.59, 4.59, 42.87], [-1.61, 4.58, 42.87], [-0.01, 1.82, 42.87], [-0.01, 3.66, 41.94], [3.19, 3.89, 41.81], [1.39, 0.79, 41.81], [4.97, 0.78, 41.81], [3.18, 1.82, 40.75], [3.18, 5.51, 40.03], [3.18, 3.44, 38.97], [1.78, 1.0, 38.97], [4.59, 1.01, 38.97], [-0.01, 3.66, 38.84], [4.78, 2.74, 37.91], [1.59, 2.74, 37.91], [-0.01, 5.51, 37.91], [3.19, 1.82, 36.98], [-0.0, 2.04, 36.85], [1.39, 4.48, 36.85], [-1.42, 4.47, 36.85], [3.18, 5.51, 35.79], [-0.01, 3.66, 35.07], [-0.01, 1.6, 34.01], [1.78, 4.69, 34.01], [-1.8, 4.7, 34.01], [3.19, 1.82, 33.87], [1.59, 0.9, 32.95], [4.78, 0.89, 32.95], [3.18, 3.66, 32.94], [3.19, 5.51, 32.02], [3.19, 0.2, 31.89], [4.59, 2.63, 31.89], [1.78, 2.62, 31.88], [-0.01, 3.66, 30.8], [3.19, 1.82, 30.13], [-0.01, 5.31, 29.03], [-1.44, 2.85, 29.03], [1.41, 2.84, 29.02], [3.18, 5.52, 28.94], [1.6, 4.6, 27.99], [-1.62, 4.6, 27.99], [-0.02, 1.82, 27.99], [-0.01, 3.67, 27.04], [3.19, 3.88, 27.0], [1.4, 0.81, 26.99], [4.95, 0.8, 27.0], [3.18, 1.83, 26.27]], "relaxed_positions_A": [[4.24, 3.67, 7.04], [4.25, 0.02, 7.04], [1.08, 1.84, 7.04], [3.19, 1.84, 7.64], [-0.0, 3.69, 8.75], [6.39, 0.0, 8.76], [3.2, 1.85, 9.86], [2.15, 0.02, 10.46], [2.13, 3.67, 10.46], [5.3, 1.86, 10.46], [1.04, 1.84, 13.75], [-2.12, 3.72, 13.75], [1.09, 5.51, 13.75], [0.0, 0.0, 14.35], [3.2, 1.85, 15.44], [0.0, 3.69, 15.49], [3.2, 5.54, 16.57], [2.16, 3.7, 17.17], [5.32, 1.82, 17.17], [2.11, 0.02, 17.17], [1.03, 5.52, 20.5], [1.07, 1.87, 20.5], [-2.12, 3.66, 20.5], [-0.01, 3.68, 21.11], [3.19, 5.53, 22.16], [3.19, 1.84, 22.24], [-0.01, 3.68, 23.33], [-1.01, 1.83, 23.94], [-1.12, 5.48, 23.94], [2.1, 3.75, 23.94], [-0.02, 3.69, 48.73], [-0.02, 1.55, 48.93], [1.83, 4.75, 48.92], [-1.87, 4.75, 48.93], [3.18, 1.84, 48.81], [1.56, 0.9, 47.88], [4.8, 0.9, 47.88], [3.18, 3.71, 47.88], [3.18, 5.53, 46.91], [3.18, 0.11, 46.86], [4.67, 2.7, 46.85], [1.69, 2.69, 46.85], [-0.01, 3.67, 45.53], [3.18, 1.83, 45.06], [-0.01, 5.29, 43.9], [-1.41, 2.85, 43.9], [1.39, 2.86, 43.9], [3.19, 5.52, 43.76], [1.59, 4.59, 42.84], [-1.61, 4.59, 42.84], [-0.01, 1.82, 42.83], [-0.01, 3.67, 41.91], [3.19, 3.9, 41.78], [1.39, 0.79, 41.78], [4.97, 0.79, 41.77], [3.18, 1.83, 40.71], [3.18, 5.52, 40.0], [3.18, 3.45, 38.93], [1.78, 1.01, 38.93], [4.59, 1.02, 38.93], [-0.01, 3.67, 38.8], [4.78, 2.75, 37.88], [1.59, 2.75, 37.88], [-0.01, 5.52, 37.87], [3.19, 1.83, 36.95], [-0.0, 2.05, 36.81], [1.39, 4.48, 36.82], [-1.42, 4.48, 36.81], [3.18, 5.52, 35.75], [-0.01, 3.67, 35.03], [-0.01, 1.6, 33.97], [1.78, 4.7, 33.97], [-1.8, 4.71, 33.97], [3.19, 1.83, 33.84], [1.59, 0.9, 32.91], [4.78, 0.9, 32.91], [3.19, 3.67, 32.91], [3.19, 5.52, 31.98], [3.19, 0.2, 31.85], [4.59, 2.64, 31.86], [1.78, 2.63, 31.85], [-0.01, 3.67, 30.76], [3.19, 1.83, 30.1], [-0.0, 5.33, 28.99], [-1.45, 2.85, 28.99], [1.42, 2.84, 28.99], [3.18, 5.52, 28.88], [1.6, 4.6, 27.95], [-1.62, 4.61, 27.95], [-0.02, 1.82, 27.95], [-0.01, 3.67, 27.02], [3.2, 3.89, 26.94], [1.39, 0.81, 26.94], [4.97, 0.78, 26.94], [3.18, 1.83, 26.35]], "largest_force_eV_per_A": 0.033}, "notes_on_the_results": {"warnings": ["The slab of Ca₂Pt₃O₈ carries a field, by which its levels are put 0.26 eV higher at the interface than in its middle. The values are less sure for that.", "Alone, the slab of Ca₂Pt₃O₈ has states deep in its gap, as a face that isn't fully reconstructed does. Its bare levels, the dipole and the work may therefore be far from a real surface's, and so may the line-up where the crystals hardly bond."]}, "run_times": ["structure search with the learned potential PET-MAD and D3 (95 atoms): 246 s on 16 vCPUs (AMD EPYC).", "r²SCAN+rVV10 potentials and edges of a bulk crystal in our DFT code, 2 runs (10 to 13 atoms): 7 to 8 s each on 16 vCPUs (AMD EPYC, Intel Xeon).", "HSE06 band edges of a bulk crystal in our DFT code, 2 runs (10 to 13 atoms): 10 to 19 s each on 16 vCPUs (AMD EPYC, Intel Xeon).", "r²SCAN+rVV10 relaxation of a slab in our DFT code, 3 runs (30 to 95 atoms): 61 to 349 s each on 16 vCPUs (AMD EPYC, Intel Xeon).", "r²SCAN+rVV10 single point of a slab in our DFT code, 3 runs (30 to 95 atoms): 46 to 111 s each on 16 vCPUs (Intel Xeon)."]}